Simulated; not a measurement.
{"formula": "Zr3Ru3Ge2Si", "space_group": "P-62m", "property": "orbital make-up of the electronic states", "method": {"name": "r²SCAN, with Löwdin's projections of the states", "program": "our DFT code", "known_error": "In our tests on 61 crystals, our DFT code and VASP agreed within 0.05 eV on a centre and 1 point on a share nine times in ten, but another choice of orbitals often changes a share by 10 to 60% of itself, and typically moves a centre by 0.1 eV, or by 0.3 for an early metal's d and 0.7 for a metal's p."}, "notes": ["Our DFT code projects the states on free atoms' orbitals, made orthogonal by Löwdin's method, and our own script averages over energy, so counts and shares are approximate.", "A shell's centre is the mean energy of the middle 80% of its filled states, over all its element's atoms, and its marks are the means around their 10% and 90% points. Its count includes its share of the bonds, so a formally empty shell has one too.", "Energies are from the Fermi level, and states are counted down to −12 eV, or −17 for Zr 4d, Ge 4s, Ge 4p and Si 3p. A shell may have gaps between its marks, so its centre is a mean and needn't be a level. Weight in a distant band can pull a mark far out, and the centre too.", "Densities of states are of both spins, and are converged to about 5%, except beside narrow peaks and in dips. Those at the Fermi level are averaged over about 0.1 eV, so beside a steep edge they take in its tail.", "The rest of the states lies in shells that aren't named, such as most elements' outer s, or in no orbital, as between the atoms. Most metals' empty p shells aren't projected on, so their neighbours' counts and shares take in part of that weight."], "values": {"filled_shells": {"Zr 4d": {"electrons_per_atom": 3.0, "centre_eV": -2.85, "lower_mark_eV": -6.7, "upper_mark_eV": -1.0}, "Ru 4d": {"electrons_per_atom": 7.4, "centre_eV": -2.74, "lower_mark_eV": -5.0, "upper_mark_eV": -1.0}, "Ge 4s": {"electrons_per_atom": 1.3, "centre_eV": -9.64, "lower_mark_eV": -10.4, "upper_mark_eV": -6.8}, "Ge 4p": {"electrons_per_atom": 3.0, "centre_eV": -3.5, "lower_mark_eV": -5.4, "upper_mark_eV": -1.4}, "Si 3p": {"electrons_per_atom": 2.7, "centre_eV": -4.3, "lower_mark_eV": -5.8, "upper_mark_eV": -1.7}}, "states_at_the_fermi_level_per_eV_per_atom": 0.42, "mean_states_per_eV_per_atom_in_ranges_from_the_fermi_level": {"−1.5 to 0 eV": 0.56, "−0.3 to 0 eV": 0.33, "0 to 0.3 eV": 0.57, "0 to 1.5 eV": 0.64}, "shares_at_the_fermi_level_percent": {"Ru 4d": 41, "Zr 4d": 38, "Ge 4p": 9, "Si 3p": 5, "the rest": 6}, "states_at_the_fermi_level_per_eV_per_atom_of_its_element": {"Zr 4d": 0.49, "Ru 4d": 0.52, "Ge 4s": 0.009, "Ge 4p": 0.17, "Si 3p": 0.21}}, "structure": {"cell": {"a": 6.771, "c": 3.684}, "sites": [["Zr", "3f", 0.4094, 0, 0], ["Ru", "3g", 0.7601, 0, 0.5], ["Ge", "2d", "1/3", "2/3", 0.5], ["Si", "1a", 0, 0, 0]], "relaxed_in": "r²SCAN", "starting_structure": "a guess, made by putting other elements into another crystal's structure, and relaxing or resizing it with learned potentials"}, "ground_state": {"method": "r²SCAN", "program": "our DFT code", "energy_above_hull_meV_per_atom": 0, "magnetic_order": "none"}, "notes_on_the_results": {"notes": ["Within 1.5 eV of the Fermi level the density of states, per eV and atom and averaged over about 0.1 eV, is highest (1.28) at −1.45 eV. Within 1.5 eV of the Fermi level it is lowest (0.29) at −0.25 eV."]}, "run_times": {"this_property": ["Our DFT code, r²SCAN single point with density of states (9 atoms, 360 k-points, 2,178-point k-mesh for the density of states): 75 s on 4 vCPUs (AMD EPYC)."]}}